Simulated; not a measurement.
{"material": "R-3c LaAlO₃(0001) on P6₃/mmc WS₂(0001)", "family": "junctions of semiconductors and insulators", "design": {"substrate": "WS2", "film": "LaAlO3", "fit": 1}, "method": "One abrupt interface between two stoichiometric slabs in vacuum, at 0 K, with the film strained to the substrate. Each crystal was relaxed beforehand in r²SCAN+rVV10 in VASP. The learned potential PET-MAD ranked its faces and endings, and with D3 chose the arrangement, and but for a ferromagnet set the film's thinning and inner displacements and each slab's far face, which DFT holds as they are. r²SCAN+rVV10 in our DFT code (PAW, 480 eV, dipole correction) relaxed up to 6 Å on each side of the interface, and the same atoms of each slab alone, for up to three pairs of endings. The values are those of the pair with the highest work of separation less what its two cuts cost in the potential. Band edges are those of the unstrained bulk crystals in HSE06, plus any spin–orbit shift from r²SCAN in VASP, lined up by the atoms' potentials in each slab's middle, and followed to the interface along any field there.", "check_against_measurements": {"summary": "The valence offsets were compared with published measurements on 103 pairs, whatever face was measured, and the conduction offsets on 40, many of them derived from measured gaps. They were 0.91 and 0.93 eV off (root mean square). Half of the valence offsets were within 0.38 eV, but 19 missed by over 1 eV, and the worst by 3.9 eV. Sorted afterwards, those with a face that is said to be made neutral by a partly filled plane, or with a warning of a field, did no better than predicting no change, and those with a gap of over 6 eV were about 1.2 eV off. The work and the dipole are unchecked. About a fifth of the library was added after this comparison: most of its magnets, ordered alloys and semimetals, every crystal of over 24 atoms, and those with Pr, Nd or a noble gas.", "properties": {"valence offset": {"bar": "missed, with a mean error in a change of 0.92 eV, against a bar of 0.35 and 1.76 for predicting no change", "least_change_taken_as_resolved": "0.95 eV"}, "conduction offset": {"bar": "missed, with a mean error in a change of 0.70 eV, against a bar of 0.35 and 1.42 for predicting no change", "least_change_taken_as_resolved": "0.95 eV"}}}, "warnings": ["LaAlO₃'s bare levels, and so the dipole, are those of its partly filled plane, and may be far from a real surface's.", "Nothing tests whether the two crystals would react, or whether this interface could be grown. Other faces, endings or oxygen contents can give very different values."], "caution": "Some of these results are doubtful; see the notes after them.", "substrate": {"formula": "WS2", "space_group": "P6_3/mmc", "lattice_lengths_A": [3.167, 3.167, 12.419], "face": "(0001)", "cells_in_the_ending": 1, "outer_planes_before_relaxing": "S, W at 1.6 Å", "hse06_gap_eV": 1.5, "spin_orbit_coupling_included": true, "bare_ionisation_energy_eV": 5.45, "bare_electron_affinity_eV": 3.95}, "film": {"formula": "LaAlO3", "space_group": "R-3c", "lattice_lengths_A": [5.35, 5.35, 13.066], "face": "(0001)", "cells_in_the_ending": 2, "outer_planes_before_relaxing": "LaO₃, Al₂ at 1.1 Å, La₂O₆ at 2.2 Å", "hse06_gap_eV": 5.24, "spin_orbit_coupling_included": true, "bare_ionisation_energy_eV": 7.2, "bare_electron_affinity_eV": 1.95}, "fit": "2 cells of LaAlO₃(0001) on 6 of WS₂(0001), with [2-1-10] along [1-100], in 52.1 Å² and 162 atoms; the film is strained by +2.5% and +2.5% in the plane and −0.9% along its normal", "values": {"valence_offset_eV": -1.86, "conduction_offset_eV": 1.88, "work_of_separation_J_per_m2": 0.36, "shortest_distance_across_A": 2.93, "interface_dipole_eV": -0.11, "alignment": "straddling (type I), with the lower conduction edge in WS₂ and the higher valence edge in WS₂"}, "standard_errors": {}, "definitions": {"valence_offset_eV": "The film's valence edge less the substrate's.", "conduction_offset_eV": "The film's conduction edge less the substrate's.", "work_of_separation_J_per_m2": "The energy to part the interface into two relaxed slabs, with the film still strained.", "shortest_distance_across_A": "The shortest distance between an atom of the substrate and one of the film.", "interface_dipole_eV": "How far joining raises the film's levels against the substrate's, from where a common vacuum level puts them."}, "search": ["the learned potential PET-MAD, with D3's dispersion, relaxed 32 placings, and has a work of separation of 0.47 J/m² for this one", "WS₂ ends, before relaxing and in one cell of its face, in S, W at 1.6 Å", "LaAlO₃(0001) is made neutral by a partly filled outer plane, and ends, before relaxing and in 2 cells of its face, in LaO₃, Al₂ at 1.1 Å, La₂O₆ at 2.2 Å"], "other_endings": [], "bonding": "shortest distance across 2.93 Å (O–S, the film's atom first); contacts within 1.17 times their covalent radii and 0.7 Å of both atoms' shortest: La–S 5.8 per nm² at 3.21–3.33 Å", "structure": {"cell_A": [[0.0, 5.486, 0.0], [-9.502, 0.0, 0.0], [0.0, 0.0, 57.6]], "symbols": "S W S S W S S W S S W S S W S S W S S W S S W S S W S S W S S W S S W S S W S S W S S W S S W S S W S S W S S W S S W S S W S S W S S W S S W S La O O O Al Al La O O O La O O O Al Al La O O O La O O O Al Al La O O O La O O O Al Al La O O O La O O O Al Al La O O O La O O O Al Al La O O O La O O O Al Al La O O O La O O O Al Al La O O O La O O O Al Al O O La O", "substrate_atoms": 72, "positions_from_the_learned_potential_A": [[-4.75, 0.91, 6.77], [-6.34, 1.83, 8.33], [-4.75, 0.91, 9.9], [-6.33, 1.83, 12.95], [-4.75, 0.91, 14.51], [-6.33, 1.83, 16.07], [-4.75, 0.91, 19.16], [-6.33, 1.83, 20.72], [-4.75, 0.91, 22.28], [-4.76, 2.75, 25.29], [-3.19, 1.84, 26.86], [-4.77, 2.74, 28.42], [-6.33, 3.66, 6.77], [-7.92, 4.57, 8.33], [-6.33, 3.66, 9.9], [-7.92, 4.57, 12.95], [-6.33, 3.66, 14.51], [-7.92, 4.57, 16.07], [-6.33, 3.66, 19.16], [-7.92, 4.57, 20.72], [-6.33, 3.66, 22.28], [-6.34, 5.48, 25.29], [-4.76, 4.57, 26.86], [-6.35, 5.49, 28.42], [-1.58, 0.91, 6.77], [-3.17, 1.83, 8.33], [-1.58, 0.91, 9.9], [-3.17, 1.83, 12.95], [-1.58, 0.91, 14.51], [-3.17, 1.83, 16.07], [-1.58, 0.91, 19.16], [-3.17, 1.83, 20.72], [-1.58, 0.91, 22.28], [-1.6, 2.75, 25.29], [-0.0, 1.84, 26.84], [-1.58, 2.75, 28.4], [-3.17, 3.66, 6.77], [-4.75, 4.57, 8.33], [-3.17, 3.66, 9.9], [-4.75, 4.57, 12.95], [-3.17, 3.66, 14.51], [-4.75, 4.57, 16.07], [-3.17, 3.66, 19.16], [-4.75, 4.57, 20.72], [-3.17, 3.66, 22.28], [-3.18, 0.0, 25.3], [-1.6, 4.58, 26.84], [-3.18, 0.0, 28.42], [-7.92, 0.91, 6.77], [-0.0, 1.83, 8.33], [-7.92, 0.91, 9.9], [-0.0, 1.83, 12.95], [-7.92, 0.91, 14.51], [-0.0, 1.83, 16.07], [-7.92, 0.91, 19.16], [-0.0, 1.83, 20.72], [-7.92, 0.91, 22.28], [-7.92, 2.75, 25.28], [-6.34, 1.83, 26.85], [-7.93, 2.74, 28.41], [-9.5, 3.66, 6.77], [-1.58, 4.57, 8.33], [-9.5, 3.66, 9.9], [-1.58, 4.57, 12.95], [-0.0, 3.66, 14.51], [-1.58, 4.57, 16.07], [-0.0, 3.66, 19.16], [-1.58, 4.57, 20.72], [-0.0, 3.66, 22.28], [-0.01, 0.0, 25.29], [-7.92, 4.57, 26.85], [-0.0, 0.02, 28.39], [-6.41, 1.35, 50.55], [-4.3, 2.46, 50.29], [-6.24, 4.53, 50.43], [-8.64, 1.66, 50.83], [-9.4, 1.56, 49.31], [-4.83, 3.99, 49.44], [-3.19, 1.55, 48.47], [-7.86, 1.28, 48.37], [-5.29, 0.34, 48.43], [-5.79, 3.05, 48.22], [-7.85, 4.26, 48.35], [-3.24, 4.16, 48.47], [-0.54, 3.0, 48.49], [-0.93, 0.32, 48.55], [-6.3, 1.51, 47.29], [-1.57, 4.3, 47.53], [-0.04, 1.53, 46.21], [-4.73, 1.71, 46.23], [-7.34, 2.73, 46.21], [-6.9, 5.48, 46.28], [-4.66, 4.31, 46.27], [-9.47, 4.49, 46.33], [-2.47, 0.09, 46.3], [-2.21, 2.83, 46.33], [-3.15, 1.55, 45.21], [-7.89, 4.27, 45.19], [-6.31, 1.55, 44.12], [-1.56, 1.36, 44.12], [-8.53, 0.27, 44.12], [-8.84, 3.01, 44.12], [-1.56, 4.29, 44.12], [-6.31, 4.1, 44.12], [-3.78, 3.01, 44.12], [-4.09, 0.27, 44.12], [-9.48, 1.55, 43.04], [-4.73, 4.29, 43.04], [-3.14, 1.54, 41.96], [-7.89, 1.73, 41.97], [-0.92, 2.82, 41.96], [-0.61, 0.08, 41.96], [-7.89, 4.29, 41.96], [-3.14, 4.47, 41.97], [-5.67, 0.08, 41.96], [-5.36, 2.83, 41.96], [-6.31, 1.54, 40.89], [-1.56, 4.29, 40.89], [-9.48, 1.55, 39.81], [-4.73, 1.36, 39.81], [-2.19, 0.27, 39.81], [-2.5, 3.01, 39.8], [-4.73, 4.29, 39.81], [-9.48, 4.1, 39.81], [-6.94, 3.01, 39.81], [-7.26, 0.27, 39.8], [-3.14, 1.55, 38.73], [-7.89, 4.29, 38.73], [-6.31, 1.54, 37.65], [-1.55, 1.73, 37.65], [-4.09, 2.82, 37.65], [-3.78, 0.08, 37.65], [-1.56, 4.29, 37.65], [-6.3, 4.47, 37.65], [-8.84, 0.08, 37.65], [-8.53, 2.83, 37.65], [-9.48, 1.57, 36.57], [-4.72, 4.28, 36.55], [-3.21, 1.52, 35.5], [-7.9, 1.33, 35.45], [-5.4, 0.25, 35.47], [-5.66, 2.99, 35.44], [-7.84, 4.3, 35.55], [-3.13, 4.13, 35.55], [-0.52, 3.11, 35.57], [-0.97, 0.35, 35.49], [-6.3, 1.52, 34.24], [-1.57, 4.33, 34.47], [-0.04, 1.57, 33.39], [-4.64, 1.66, 33.3], [-7.33, 2.82, 33.3], [-6.94, 0.01, 33.2], [-4.65, 4.29, 33.31], [-0.0, 4.56, 33.42], [-2.59, 0.02, 33.36], [-2.1, 2.76, 33.6], [-3.03, 1.84, 32.35], [-7.98, 4.25, 32.47], [-1.56, 1.32, 31.4], [-8.76, 4.07, 30.97], [-1.48, 4.48, 31.09], [-3.55, 3.36, 31.49]], "relaxed_positions_A": [[-4.75, 0.91, 6.77], [-6.34, 1.83, 8.33], [-4.75, 0.91, 9.9], [-6.33, 1.83, 12.95], [-4.75, 0.91, 14.51], [-6.33, 1.83, 16.07], [-4.75, 0.91, 19.16], [-6.33, 1.83, 20.72], [-4.75, 0.91, 22.28], [-4.76, 2.73, 25.43], [-3.19, 1.82, 27.0], [-4.78, 2.72, 28.56], [-6.33, 3.66, 6.77], [-7.92, 4.57, 8.33], [-6.33, 3.66, 9.9], [-7.92, 4.57, 12.95], [-6.33, 3.66, 14.51], [-7.92, 4.57, 16.07], [-6.33, 3.66, 19.16], [-7.92, 4.57, 20.72], [-6.33, 3.66, 22.28], [-6.34, 5.46, 25.43], [-4.77, 4.55, 27.0], [-6.35, 5.47, 28.57], [-1.58, 0.91, 6.77], [-3.17, 1.83, 8.33], [-1.58, 0.91, 9.9], [-3.17, 1.83, 12.95], [-1.58, 0.91, 14.51], [-3.17, 1.83, 16.07], [-1.58, 0.91, 19.16], [-3.17, 1.83, 20.72], [-1.58, 0.91, 22.28], [-1.6, 2.73, 25.42], [-0.0, 1.82, 26.98], [-1.59, 2.73, 28.54], [-3.17, 3.66, 6.77], [-4.75, 4.57, 8.33], [-3.17, 3.66, 9.9], [-4.75, 4.57, 12.95], [-3.17, 3.66, 14.51], [-4.75, 4.57, 16.07], [-3.17, 3.66, 19.16], [-4.75, 4.57, 20.72], [-3.17, 3.66, 22.28], [-3.19, -0.01, 25.44], [-1.6, 4.57, 26.98], [-3.19, -0.01, 28.56], [-7.92, 0.91, 6.77], [-0.0, 1.83, 8.33], [-7.92, 0.91, 9.9], [0.0, 1.83, 12.95], [-7.92, 0.91, 14.51], [0.0, 1.83, 16.07], [-7.92, 0.91, 19.16], [0.0, 1.83, 20.72], [-7.92, 0.91, 22.28], [-7.92, 2.73, 25.42], [-6.35, 1.81, 26.99], [-7.92, 2.72, 28.55], [-9.5, 3.66, 6.77], [-1.58, 4.57, 8.33], [-9.5, 3.66, 9.9], [-1.58, 4.57, 12.95], [0.0, 3.66, 14.51], [-1.58, 4.57, 16.07], [0.0, 3.66, 19.16], [-1.58, 4.57, 20.72], [0.0, 3.66, 22.28], [-0.01, -0.01, 25.42], [-7.93, 4.55, 26.99], [-0.0, 0.0, 28.54], [-6.4, 1.36, 50.62], [-4.29, 2.47, 50.36], [-6.24, 4.54, 50.5], [-8.64, 1.67, 50.9], [-9.4, 1.57, 49.38], [-4.83, 4.0, 49.51], [-3.19, 1.56, 48.54], [-7.85, 1.29, 48.44], [-5.29, 0.35, 48.5], [-5.79, 3.06, 48.29], [-7.84, 4.27, 48.42], [-3.24, 4.17, 48.54], [-0.54, 3.01, 48.55], [-0.92, 0.33, 48.62], [-6.29, 1.52, 47.36], [-1.57, 4.31, 47.6], [-0.03, 1.54, 46.28], [-4.73, 1.72, 46.3], [-7.33, 2.74, 46.28], [-6.9, 5.49, 46.35], [-4.66, 4.32, 46.34], [-9.46, 4.5, 46.4], [-2.46, 0.1, 46.37], [-2.2, 2.84, 46.4], [-3.14, 1.56, 45.28], [-7.88, 4.28, 45.26], [-6.31, 1.56, 44.19], [-1.56, 1.37, 44.19], [-8.52, 0.28, 44.19], [-8.84, 3.02, 44.19], [-1.56, 4.3, 44.19], [-6.31, 4.11, 44.19], [-3.77, 3.02, 44.19], [-4.08, 0.28, 44.19], [-9.47, 1.56, 43.11], [-4.72, 4.3, 43.11], [-3.14, 1.55, 42.03], [-7.88, 1.74, 42.03], [-0.92, 2.83, 42.03], [-0.6, 0.09, 42.03], [-7.89, 4.3, 42.03], [-3.13, 4.48, 42.03], [-5.67, 0.09, 42.03], [-5.36, 2.84, 42.03], [-6.3, 1.55, 40.95], [-1.55, 4.3, 40.95], [-9.48, 1.56, 39.87], [-4.72, 1.37, 39.87], [-2.19, 0.28, 39.88], [-2.5, 3.02, 39.87], [-4.72, 4.3, 39.87], [-9.47, 4.11, 39.87], [-6.94, 3.02, 39.88], [-7.25, 0.28, 39.87], [-3.14, 1.56, 38.8], [-7.89, 4.3, 38.8], [-6.31, 1.55, 37.72], [-1.55, 1.74, 37.72], [-4.08, 2.83, 37.72], [-3.77, 0.09, 37.71], [-1.56, 4.3, 37.72], [-6.3, 4.48, 37.72], [-8.84, 0.09, 37.72], [-8.52, 2.84, 37.71], [-9.48, 1.58, 36.64], [-4.71, 4.29, 36.62], [-3.2, 1.54, 35.57], [-7.89, 1.34, 35.51], [-5.4, 0.26, 35.53], [-5.65, 3.0, 35.51], [-7.84, 4.31, 35.62], [-3.13, 4.13, 35.6], [-0.52, 3.12, 35.62], [-0.97, 0.37, 35.55], [-6.29, 1.53, 34.32], [-1.57, 4.34, 34.54], [-0.01, 1.59, 33.45], [-4.63, 1.68, 33.37], [-7.31, 2.84, 33.38], [-6.94, 0.04, 33.26], [-4.68, 4.28, 33.37], [0.0, 4.58, 33.47], [-2.59, 0.03, 33.4], [-2.07, 2.79, 33.63], [-3.01, 1.82, 32.42], [-7.97, 4.26, 32.54], [-1.56, 1.33, 31.45], [-8.74, 4.02, 31.05], [-1.49, 4.46, 31.24], [-3.56, 3.34, 31.55]], "largest_force_eV_per_A": 0.065}, "notes_on_the_results": {"warnings": ["The interface has rearranged, moving an atom of S in WS₂ by 1.8 Å. The work includes that, and another search could end elsewhere."]}, "run_times": ["structure search with the learned potential PET-MAD and D3 (162 atoms): 401 s on 16 vCPUs (AMD EPYC).", "r²SCAN+rVV10 potentials and edges of a bulk crystal in our DFT code, 2 runs (6 to 10 atoms): 7 to 9 s each on 16 vCPUs (AMD EPYC, Intel Xeon).", "HSE06 band edges of a bulk crystal in our DFT code, 2 runs (6 to 10 atoms): 6 to 10 s each on 16 vCPUs (AMD EPYC).", "r²SCAN+rVV10 relaxation of a slab in our DFT code, 3 runs (72 to 162 atoms): 58 to 542 s each on 16 vCPUs (AMD EPYC, Intel Xeon).", "r²SCAN+rVV10 single point of a slab in our DFT code, 3 runs (72 to 162 atoms): 28 to 192 s each on 16 vCPUs (AMD EPYC, Intel Xeon)."]}